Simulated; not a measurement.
{"series": "Ordered monolayers: R = 1H,1H,2H,2H-perfluorodecyl; bare Re(0001); 3.05 molecules per nm²", "what_changes": "the head", "about": "These values are gathered from the members' own records, and the series may have further members that aren't given here. A pair of members is compared in the methods that have both. The methods disagree on it if two put it in opposite orders, each by more than any stated margin, and it's otherwise too close to tell if one is within that margin. Signs are counted likewise. A percentage is null where the mean size is within the margin. Agreement between methods doesn't show that they're right.", "quantities": [{"quantity": "the energy of the equation, per molecule, in eV", "methods_and_checks": ["Plane-wave PAW DFT in VASP 6.6.1, at 0 K with no vibrations. rev-vdW-DF2 relaxed the structures, and r²SCAN+rVV10, optB88-vdW and BEEF-vdW are single points on those. These calculations missed our marks against measured monolayers, as their changes of work function are off by 69 to 87%, mostly too negative, and their energies are unchecked. A second, harder search of 55 random layers found a packing over 0.1 eV lower for 3 of them, by up to 0.3 eV (16%). It moved their changes of work function, which depend strongly on the packing, by about 0.14 eV (12%) on average, and by up to 1.6 eV."], "members": [{"member": "R–COOH → RCOO* + ½ H₂", "rev-vdW-DF2": -2.01, "r²SCAN+rVV10": -2.43, "optB88-vdW": -2.59, "BEEF-vdW": -1.87}, {"member": "R–NH₂ → RNH₂*", "rev-vdW-DF2": -1.68, "r²SCAN+rVV10": -2.04, "optB88-vdW": -2.17, "BEEF-vdW": -1.37}, {"member": "R–PO(OH)₂ → RPO₃H* + ½ H₂", "rev-vdW-DF2": -2.77, "r²SCAN+rVV10": -3.27, "optB88-vdW": -3.32, "BEEF-vdW": -2.41}, {"member": "R–SH → RS* + ½ H₂", "rev-vdW-DF2": -2.72, "r²SCAN+rVV10": -3.22, "optB88-vdW": -3.09, "BEEF-vdW": -2.47}], "agreement": {"margin": 0.1, "all methods": {"on_each_member's_sign": {"agree": 4, "disagree": 0}, "on_each_pair's_order": {"agree": 5, "disagree": 0, "too_close_to_tell": 1}}, "r²SCAN+rVV10 against rev-vdW-DF2": {"on_each_member's_sign": {"agree": 4, "disagree": 0}, "on_each_pair's_order": {"agree": 5, "disagree": 0, "too_close_to_tell": 1}, "mean_difference": -0.445, "mean_absolute_difference_as_percent_of_the_mean_size": 19.4, "mean_absolute_difference_in_changes_between_members_as_percent_of_their_mean_size": 12.6}, "optB88-vdW against rev-vdW-DF2": {"on_each_member's_sign": {"agree": 4, "disagree": 0}, "on_each_pair's_order": {"agree": 5, "disagree": 0, "too_close_to_tell": 1}, "mean_difference": -0.497, "mean_absolute_difference_as_percent_of_the_mean_size": 21.7, "mean_absolute_difference_in_changes_between_members_as_percent_of_their_mean_size": 17.3}, "BEEF-vdW against rev-vdW-DF2": {"on_each_member's_sign": {"agree": 4, "disagree": 0}, "on_each_pair's_order": {"agree": 5, "disagree": 0, "too_close_to_tell": 1}, "mean_difference": 0.265, "mean_absolute_difference_as_percent_of_the_mean_size": 11.5, "mean_absolute_difference_in_changes_between_members_as_percent_of_their_mean_size": 18.1}}}, {"quantity": "the change of work function, in eV", "methods_and_checks": ["Plane-wave PAW DFT in VASP 6.6.1, at 0 K with no vibrations. rev-vdW-DF2 relaxed the structures, and r²SCAN+rVV10, optB88-vdW and BEEF-vdW are single points on those. These calculations missed our marks against measured monolayers, as their changes of work function are off by 69 to 87%, mostly too negative, and their energies are unchecked. A second, harder search of 55 random layers found a packing over 0.1 eV lower for 3 of them, by up to 0.3 eV (16%). It moved their changes of work function, which depend strongly on the packing, by about 0.14 eV (12%) on average, and by up to 1.6 eV."], "members": [{"member": "R–COOH → RCOO* + ½ H₂", "r²SCAN+rVV10": 0.09, "BEEF-vdW": 0.3}, {"member": "R–NH₂ → RNH₂*", "rev-vdW-DF2": -1.76, "r²SCAN+rVV10": -1.86, "optB88-vdW": -1.76, "BEEF-vdW": -1.69}, {"member": "R–PO(OH)₂ → RPO₃H* + ½ H₂", "rev-vdW-DF2": -0.5}, {"member": "R–SH → RS* + ½ H₂", "optB88-vdW": -0.2}]}]}